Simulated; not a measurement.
{"formula": "Ti6AuAl5", "space_group": "P2/m", "property": "orbital make-up of the electronic states", "method": {"name": "r²SCAN, with Löwdin's projections of the states", "program": "our DFT code", "known_error": "In our tests on 61 crystals, our DFT code and VASP agreed within 0.05 eV on a centre and 1 point on a share nine times in ten, but another choice of orbitals often changes a share by 10 to 60% of itself, and typically moves a centre by 0.1 eV, or by 0.3 for an early metal's d and 0.7 for a metal's p."}, "notes": ["Our DFT code projects the states on free atoms' orbitals, made orthogonal by Löwdin's method, and our own script averages over energy, so counts and shares are approximate.", "A shell's centre is the mean energy of the middle 80% of its filled states, over all its element's atoms, and its marks are the means around their 10% and 90% points. Its count includes its share of the bonds, so a formally empty shell has one too.", "Energies are from the Fermi level, and states are counted down to −12 eV, or −17 for Ti 3d and Al 3p. A shell may have gaps between its marks, so its centre is a mean and needn't be a level. Weight in a distant band can pull a mark far out, and the centre too.", "Densities of states are of both spins, and are converged to about 5%, except beside narrow peaks and in dips. Those at the Fermi level are averaged over about 0.1 eV, so beside a steep edge they take in its tail.", "The rest of the states lies in shells that aren't named, such as most elements' outer s, or in no orbital, as between the atoms. Most metals' empty p shells aren't projected on, so their neighbours' counts and shares take in part of that weight.", "These states are calculated without spin–orbit coupling, which would split Au 5d.", "The remaining notes are on the crystal's structure and ground state.", "r²SCAN can give a metal moments that are too large, or that the real one lacks, and can choose the wrong order."], "values": {"filled_shells": {"Ti 3d": {"electrons_per_atom": 3.0, "centre_eV": -1.7, "lower_mark_eV": -4.3, "upper_mark_eV": -0.5}, "Au 5d": {"electrons_per_atom": 9.5, "centre_eV": -5.63, "lower_mark_eV": -6.3, "upper_mark_eV": -4.0}, "Al 3p": {"electrons_per_atom": 2.5, "centre_eV": -3.2, "lower_mark_eV": -6.8, "upper_mark_eV": -1.1}}, "states_at_the_fermi_level_per_eV_per_atom": 0.55, "mean_states_per_eV_per_atom_in_ranges_from_the_fermi_level": {"−1.5 to 0 eV": 0.65, "−0.3 to 0 eV": 0.39, "0 to 0.3 eV": 0.78, "0 to 1.5 eV": 0.83}, "shares_at_the_fermi_level_percent": {"Ti 3d": 80, "Al 3p": 10, "Au 5d": 1, "the rest": 9}, "states_at_the_fermi_level_per_eV_per_atom_of_its_element": {"Ti 3d": 0.88, "Au 5d": 0.078, "Al 3p": 0.13}}, "structure": {"cell": {"a": 5.021, "b": 5.565, "c": 6.972, "beta": 92.95}, "sites": [["Ti", "2i", 0, 0.2513, 0], ["Ti", "4o", 0.3254, 0.2481, 0.3377], ["Au", "1d", 0.5, 0, 0], ["Al", "1e", 0.5, 0.5, 0], ["Al", "2m", 0.1733, 0, 0.6727], ["Al", "2n", 0.1685, 0.5, 0.6673]], "relaxed_in": "r²SCAN", "starting_structure": "a guess, made by putting other elements into another crystal's structure, and relaxing or resizing it with learned potentials"}, "ground_state": {"method": "r²SCAN", "program": "our DFT code", "energy_above_hull_meV_per_atom": 0, "magnetic_order": "antiferromagnetic"}, "notes_on_the_results": {"notes": ["Within 1.5 eV of the Fermi level the density of states, per eV and atom and averaged over about 0.1 eV, is highest (1.06) at the upper end of that range. Within 1.5 eV of the Fermi level it is lowest (0.34) at −0.15 eV."]}, "run_times": {"this_property": ["Our DFT code, r²SCAN single point with density of states (24 atoms, 180 k-points, 10×10×10 k-mesh for the density of states, spin-polarised): 3.2 min on 16 vCPUs (AMD EPYC)."]}}